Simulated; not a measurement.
{"property": "ideal shear strength", "host": "CdS", "host_structure": "zinc-blende", "load": "shear on (1 1 1) along [-1 -1 2]", "series": ["Ideal strengths of zinc-blende CdS", "The ideal strength of zinc-blende crystals in shear on (1 1 1) along [-1 -1 2]"], "definition": "The crystal's (1 1 1) planes, whose normal is z, are sheared evenly towards [-1 -1 2], which is x, with its atoms and the other five stresses relaxed. The ideal strength is the first peak of the true stress against the engineering strain, along a path that keeps the cell's periodicity and the symmetry that the load leaves. It is an upper bound for a crystal with no defects, and real ones usually fail far below it.", "method": "r²SCAN, PBEsol and RPBE each relaxed the crystal and followed its own path, in VASP 6.6.1 (a patched build), in a cell of 2 atoms with 5,832 k-points and Gaussian smearing of 0.1 eV. All values are from plane waves to 600 eV and the PAW datasets Cd_GW and S_h. Stresses were corrected for the basis's Pulay stress. An optimiser of ours relaxed whatever the load's symmetry leaves free, until what was left should change the stress by about 1% or 0.02 GPa, though a point, even the peak, can be some 6% high where the crystal is about to give way. The highest point was then nudged, within that symmetry, and relaxed again more tightly. A fall of under 2% or 0.03 GPa isn't counted as a peak. The peak is the highest calculated point, so its strain can be off by half a step, and its stress can be about 2% low. HSE06 is a single point at r²SCAN's peak, on 125 k-points. Its stress is the slope of its energy along that path, with r²SCAN's change to the finer mesh added, so it only estimates its own peak. The runs had no spin. r²SCAN's path was tested near its highest stress, and further back if it was unstable there. The test took the phonons by finite displacements (Phonopy), at the 16 wavevectors of a supercell of 32 atoms with 64 k-points, and long waves in every direction from the elastic constants under that stress. It misses instabilities at other wavevectors, and any that has healed by that strain. Wavevectors are in the conventional cell's reciprocal vectors. Gaps are those on the k-mesh. There is no spin–orbit coupling, zero-point motion or temperature.", "known_errors": "On the cases calculated so far, the main method missed its check against published measurements, most of them taken from abstracts or at second hand: a crystal's lowest limit in shear differed from the stress at an indenter's first pop-in by 38% (1.9 GPa) at the median of 22 crystals, and was the higher in 12, and the order was right in 83% of the pairs whose measurements differ by over 30%. In a sample of cases, a finer k-mesh with less smearing moved most peaks by under 1%, but several metals' by up to 7%. Where a curve pauses, the mesh can also decide whether that pause counts as the first peak, and so change the value severalfold. Single points in a second code, our DFT code, on the same structures gave most peak stresses within 2%, and all over 1 GPa within 6%. Where PBEsol's peak was estimated in the same way as HSE06's, as a test, it missed that functional's own by 1% at the median, but by over 10% in a few cases.", "peak_stress_GPa": {"r2SCAN": 5.55, "PBEsol": 5.55, "RPBE": 5.2, "HSE06": 6.14}, "agreement": "The methods span 0.94 GPa, or 17% of their mean size.", "strain_at_the_peak_percent": {"r2SCAN": 38.5, "PBEsol": 38.5, "RPBE": 38.5}, "how_the_path_ends": {"r2SCAN, PBEsol and RPBE": "The stress passes through a smooth peak."}, "earlier_instability": "In r²SCAN the path becomes unstable at about 21.7% strain and 3.57 GPa, which is 64% of its highest stress, by a long elastic wave that runs along about (-0.5, 0, 0.9) in x, y and z and moves the atoms along (0, -1, 0). Beyond that the crystal would leave this path. It may fail there, or turn into a less symmetric form that carries more, which wasn't followed.", "peak_stress_over_modulus_under_this_load_r2SCAN": 0.469, "unstrained_crystal": {"space_group": "F-43m (216)", "conventional_cell_to_which_the_indices_refer": {"r2SCAN": {"a_ang": 5.875}, "PBEsol": {"a_ang": 5.825}, "RPBE": {"a_ang": 6.008}}, "modulus_under_this_load_from_the_elastic_constants_r2SCAN_GPa": 11.8, "the_same_from_a_parabola_through_the_path's_first_three_points_r2SCAN_GPa": 11.9, "structure_r2SCAN": {"cell_ang": [[1.199, -2.077, 3.392], [1.199, 2.077, 3.392], [-2.399, 0.0, 3.392]], "atoms_ang": ["Cd 0.000 0.000 0.000", "S 0.000 0.000 2.544"]}}, "path_r2SCAN": {"columns": ["strain_percent", "stress_GPa", "energy_meV_per_atom", "volume_change_percent", "strain_along_z_percent", "the_Cd–S_bond_that_stretches_most_ang", "gap_eV"], "rows": ["0.0 | 0.0 | 0.0 | 0.0 | 0.0 | 2.544 | 1.54", "1.4 | 0.17 | 0.2 | 0.0 | 0.0 | 2.544 | 1.52", "3.5 | 0.45 | 1.2 | -0.1 | 0.0 | 2.545 | 1.48", "7.0 | 0.95 | 5.0 | -0.2 | 0.0 | 2.546 | 1.42", "10.5 | 1.52 | 11.7 | -0.5 | 0.0 | 2.55 | 1.36", "14.0 | 2.13 | 21.7 | -0.8 | 0.0 | 2.555 | 1.28", "17.5 | 2.79 | 35.2 | -1.2 | 0.2 | 2.562 | 1.21", "21.0 | 3.44 | 52.4 | -1.7 | 0.4 | 2.571 | 1.13", "24.5 | 4.07 | 73.5 | -2.4 | 0.7 | 2.583 | 1.06", "28.0 | 4.65 | 98.2 | -3.1 | 1.1 | 2.598 | 0.99", "31.5 | 5.14 | 126.4 | -4.0 | 1.5 | 2.616 | 0.95", "35.0 | 5.45 | 157.2 | -5.1 | 1.8 | 2.636 | 0.92", "38.5 | 5.55 | 189.7 | -6.4 | 2.2 | 2.654 | 0.9", "42.0 | 5.4 | 221.9 | -7.9 | 2.4 | 2.678 | 0.86"]}, "tests_of_stability_r2SCAN": {"columns": ["strain_percent", "lowest_phonon", "stiffness_of_the_softest_long_wave_GPa"], "rows": ["21.0 | 0.96 THz at q = (0.5, 0.5, 0) | 0.3", "24.5 | 0.87 THz at q = (0.5, 0.5, 0) | -1.2", "28.0 | 0.74 THz at q = (0.5, 0.5, 0) | -2.7", "31.5 | 0.56 THz at q = (0.5, 0.5, 0) | -4.4", "35.0 | 0.12 THz at q = (0.5, 0.5, 0) | -6.6"]}, "path_PBEsol_strain_percent_and_stress_GPa": "0.0 0.0; 1.4 0.18; 3.5 0.46; 7.0 0.98; 10.5 1.54; 14.0 2.15; 17.5 2.79; 21.0 3.44; 24.5 4.09; 28.0 4.67; 31.5 5.13; 35.0 5.45; 38.5 5.55; 42.0 5.38", "path_RPBE_strain_percent_and_stress_GPa": "0.0 0.0; 1.4 0.18; 3.5 0.47; 7.0 0.98; 10.5 1.54; 14.0 2.13; 17.5 2.75; 21.0 3.36; 24.5 3.96; 28.0 4.47; 31.5 4.88; 35.0 5.16; 38.5 5.2; 40.2 5.11", "at_the_highest_stress_r2SCAN": {"space_group": "Cm (8)", "stresses_xx_yy_zz_yz_xz_xy_GPa_tension_positive": [-0.01, 0.01, -0.02, 0.0, 5.55, 0.0], "bonds_in_the_cell_with_their_lengths_unstrained_and_here_ang": ["1 Cd–S: 2.54 to 2.65", "2 Cd–S: 2.54 to 2.57", "1 Cd–S: 2.54 to 2.54"], "structure": {"cell_ang": [[2.455, -1.986, 3.465], [2.455, 1.986, 3.465], [-0.993, 0.0, 3.465]], "atoms_ang": ["Cd -0.149 0.000 0.136", "S 1.129 0.000 2.463"]}}, "gaps_there_on_HSE06's_mesh_eV": {"HSE06": 1.42, "r2SCAN": 0.92}, "run_times": ["r²SCAN relaxation of the crystal, in VASP (2 atoms): 193 s on 16 vCPUs (AMD EPYC).", "r²SCAN relaxations along the path, in VASP, 3 runs (2 atoms): 850 to 1,323 s each on 16 vCPUs (AMD EPYC, Intel Xeon).", "HSE06 single point at the peak, in VASP (2 atoms): 159 s on 32 vCPUs (Intel Xeon).", "r²SCAN single point at the peak, in VASP (2 atoms): 18 s on 16 vCPUs (AMD EPYC).", "r²SCAN phonons and stiffness of the unstrained crystal, in VASP (32 atoms): 1,858 s on 32 vCPUs (AMD EPYC).", "r²SCAN phonons and stiffness of the strained crystal, in VASP, 5 runs (32 atoms): 5,029 to 7,321 s each on 32 vCPUs (AMD EPYC, Intel Xeon).", "PBEsol relaxation of the crystal, in VASP (2 atoms): 32 s on 16 vCPUs (AMD EPYC).", "PBEsol relaxations along the path, in VASP (2 atoms): 1,357 s on 16 vCPUs (AMD EPYC).", "RPBE relaxation of the crystal, in VASP (2 atoms): 59 s on 16 vCPUs (AMD EPYC).", "RPBE relaxations along the path, in VASP, 2 runs (2 atoms): 314 to 2,252 s each on 16 vCPUs (AMD EPYC, Intel Xeon)."]}